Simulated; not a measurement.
{"subject": "Diffusion of Zn in place of Al, with one Al vacancy, along the Σ3 (112)[1-10] symmetric tilt boundary of Al3Sc (L12)", "series": ["Vacancies, alone or with a guest, diffusing along the Σ3 (112)[1-10] symmetric tilt boundary of Al3Sc (L12), in which the moving element changes", "Diffusion of Zn in place of Al, with one Al vacancy, along grain boundaries of Al3Sc (L12), in which the boundary changes"], "method": "Plane-wave PAW r²SCAN, at a cutoff of 360 eV, with no spin–orbit coupling, zero-point energy, tunnelling or entropy. The periodic cell has 240 sites and one defect, 13.6 Å from its images. Its size is fixed, as are the atoms at its second boundary, 12.8 Å away. The perfect crystal's cell has 108 sites, and meshes that are about as dense. A learned potential proposed the defect's forms and the hops between them, some of several atoms at once, within about 4.5 Å of the boundary. An optimiser of ours then relaxed on r²SCAN's forces the forms that might be lowest, and the forms and saddles of the lowest routes, aiming at 0.03 eV/Å, on 2 k-points and with a Gaussian smearing of 0.25 eV. Those runs had no spin. It passed by those of the host's hops that the potential, corrected by the case's DFT results, put about 0.3 eV or more under their route's top. Hops in which atoms pass from site to site in a ring round the cell, or that take an antisite about half its width from the rest of the defect, were left out. Each relaxed hop was traced from end to end, in steps that move no atom by more than about 1 Å, so a short one may have no points but its ends and its top. No frequencies were calculated. Each energy is a single point on 15 k-points, with a search for lower electronic states, extrapolated from a smearing of 0.15 eV. There the program solves a few k-points and interpolates to the rest, and the search's trials take a coarser mesh. The other methods are such single points on r²SCAN's deciding structures, on 15 k-points, scaled to their own volume of Al3Sc: PBEsol (300 eV, lengths × 0.9961) and RPBE (300 eV, lengths × 1.0128). Lengths, charges and moments are r²SCAN's. A route is a chain of hops that carries Zn on without end, at least partly along the named direction, and its migration barrier is its highest point over that defect's lowest form. A guest and its vacancy or extra atom travel together, within about half the cell's width, so routes on which they part are left out. Of the host's atoms only Al was sent from site to site, so forms and routes with antisites weren't sought, though any that turned up count. They could raise or lower the barrier. Each migration barrier counts from the lowest state in its own cell, so where the boundary binds the mover it can have a higher one than the crystal and still carry more.", "known_errors": "In random cases without a gap, a second search, twice as hard and on another potential, changed the easiest direction's value by 0.03 eV on average (2% of the mean value), and by over 0.1 eV in 4 of 32, and the other direction's by 0.02 eV on average (1% of the mean value), and by over 0.1 eV in 3 of 32. In tests, mostly of metals' grain boundaries, a new search in a cell of about twice the area changed the easiest direction's value by 0.15 eV on average (8% of the mean value), and by over 0.1 eV in 7 of 12, and the other direction's by 0.13 eV on average (6% of the mean value), and by over 0.1 eV in 3 of 11. One ordered boundary or interface at 0 K isn't a real one, which is more disordered and has many routes. ", "lab_check": "Too few measurements could be compared to pass or fail our migration barriers in conducting compounds. The mean error of r²SCAN was 1.56 eV for 3 loosely measured activation energies of guests in films of TiN (205% of their size, with all of ours too high). Such measurements disagree widely, and a film may have open gaps between its grains.", "clean_boundary": {"method": "r²SCAN", "crystal": "L12", "sigma": 3, "disorientation_deg": 60.0, "energy_J_m2": 0.94, "excess_volume_A": 0.29, "roomiest_hole_radius_A": 2.17, "roomiest_hole_radius_in_the_bulk_A": 2.04, "repeat_in_coincidence_cells": 2, "found_by": "A search of 9,263 trials on interatomic potentials, ranked by the learned PET-MAD, varied the grains' slide, the boundary's number of atoms and its repeat, at the crystal's composition. r²SCAN relaxed the lowest candidates, and this is the lowest of those that ended soundly, or the simplest that ties with it. Another form lies within 3% of its energy.", "parted_faces": "That work of separation is to the faces that its cut leaves. "}, "in_the_perfect_crystal": [{"defect": "Zn in place of Al, with one Al vacancy", "searched": {"PET-MAD": {"starts": 30, "forms": 11, "paths": 33}, "r²SCAN": {"forms": 11, "paths": 8, "further_tops_looked_at": 7}}, "forms": [{"form": "A", "Zn": {"neighbours_A": {"Al": [2.86, 2.87, 2.87, 2.87, 2.87, 2.87, 2.88, 2.88], "Sc": [2.9, 2.9, 2.9, 2.91]}, "next_atom_beyond_those_A": 4.08, "Voronoi_volume_A3": 16.9, "from_the_nearest_Al_site_A": 0.0, "Bader_charge_e": -0.78}, "emptiest_Al_site_before_it_was_emptied": {"neighbours_A": {"Sc": [2.89, 2.89, 2.89, 2.89], "Al": [2.89, 2.89, 2.89, 2.89, 2.89, 2.89, 2.89, 2.89]}, "next_atom_beyond_those_A": 4.09, "Voronoi_volume_A3": 17.1}, "nearest_atom_to_that_site_now_A": 2.86, "Zn_to_that_A": 7.64, "over_the_lowest_form_eV": {"r²SCAN": 0.0}}, {"form": "B", "Zn": {"neighbours_A": {"Al": [2.86, 2.87, 2.87, 2.88, 2.88, 2.88, 2.88, 2.88], "Sc": [2.9, 2.9, 2.9, 2.9]}, "next_atom_beyond_those_A": 4.08, "Voronoi_volume_A3": 16.9, "from_the_nearest_Al_site_A": 0.01, "Bader_charge_e": -0.78}, "emptiest_Al_site_before_it_was_emptied": {"neighbours_A": {"Sc": [2.89, 2.89, 2.89, 2.89], "Al": [2.89, 2.89, 2.89, 2.89, 2.89, 2.89, 2.89, 2.89]}, "next_atom_beyond_those_A": 4.09, "Voronoi_volume_A3": 17.1}, "nearest_atom_to_that_site_now_A": 2.86, "Zn_to_that_A": 7.64, "over_the_lowest_form_eV": {"r²SCAN": 0.0}}, {"form": "C", "Zn": {"neighbours_A": {"Al": [2.86, 2.87, 2.87, 2.87, 2.88, 2.88, 2.89, 2.9], "Sc": [2.89, 2.9, 2.9, 2.9]}, "next_atom_beyond_those_A": 4.08, "Voronoi_volume_A3": 16.9, "from_the_nearest_Al_site_A": 0.01, "Bader_charge_e": -0.78}, "emptiest_Al_site_before_it_was_emptied": {"neighbours_A": {"Sc": [2.89, 2.89, 2.89, 2.89], "Al": [2.89, 2.89, 2.89, 2.89, 2.89, 2.89, 2.89, 2.89]}, "next_atom_beyond_those_A": 4.09, "Voronoi_volume_A3": 17.1}, "nearest_atom_to_that_site_now_A": 2.86, "Zn_to_that_A": 6.46, "over_the_lowest_form_eV": {"r²SCAN": 0.02}}, {"form": "D", "Zn": {"neighbours_A": {"Al": [2.84, 2.85, 2.85, 2.85, 2.89, 2.89, 2.89, 2.89], "Sc": [2.89, 2.9, 2.9, 2.9]}, "next_atom_beyond_those_A": 4.03, "Voronoi_volume_A3": 16.8, "from_the_nearest_Al_site_A": 0.04, "Bader_charge_e": -0.78}, "emptiest_Al_site_before_it_was_emptied": {"neighbours_A": {"Sc": [2.89, 2.89, 2.89, 2.89], "Al": [2.89, 2.89, 2.89, 2.89, 2.89, 2.89, 2.89, 2.89]}, "next_atom_beyond_those_A": 4.09, "Voronoi_volume_A3": 17.1}, "nearest_atom_to_that_site_now_A": 2.86, "Zn_to_that_A": 4.12, "over_the_lowest_form_eV": {"r²SCAN": 0.02}}, {"form": "E", "Zn": {"neighbours_A": {"Al": [2.86, 2.87, 2.87, 2.87, 2.87, 2.87, 2.87, 2.89], "Sc": [2.89, 2.9, 2.9, 2.9]}, "next_atom_beyond_those_A": 4.08, "Voronoi_volume_A3": 16.9, "from_the_nearest_Al_site_A": 0.0, "Bader_charge_e": -0.78}, "emptiest_Al_site_before_it_was_emptied": {"neighbours_A": {"Sc": [2.89, 2.89, 2.89, 2.89], "Al": [2.89, 2.89, 2.89, 2.89, 2.89, 2.89, 2.89, 2.89]}, "next_atom_beyond_those_A": 4.09, "Voronoi_volume_A3": 17.1}, "nearest_atom_to_that_site_now_A": 2.86, "Zn_to_that_A": 5.0, "over_the_lowest_form_eV": {"r²SCAN": 0.02}}, {"form": "F", "Zn": {"neighbours_A": {"Al": [2.84, 2.84, 2.85, 2.87, 2.87, 2.87, 2.88], "Sc": [2.89, 2.89, 2.9, 2.9]}, "next_atom_beyond_those_A": 4.07, "Voronoi_volume_A3": 18.1, "from_the_nearest_Al_site_A": 0.0, "Bader_charge_e": -0.79}, "emptiest_Al_site_before_it_was_emptied": {"neighbours_A": {"Sc": [2.89, 2.89, 2.89, 2.89], "Al": [2.89, 2.89, 2.89, 2.89, 2.89, 2.89, 2.89, 2.89]}, "next_atom_beyond_those_A": 4.09, "Voronoi_volume_A3": 17.1}, "nearest_atom_to_that_site_now_A": 2.84, "Zn_to_that_A": 2.89, "over_the_lowest_form_eV": {"r²SCAN": 0.04}}], "main_hops": [{"hop": 1, "between_forms": ["F", "F"], "atoms_that_move_A": [["Zn", 2.88]], "Zn_at_the_top": {"neighbours_A": {"Al": [2.49, 2.49, 2.95, 2.95], "Sc": [2.75, 2.75]}, "next_atom_beyond_those_A": 3.44, "Voronoi_volume_A3": 21.3, "Bader_charge_e": -0.88}, "top_over_its_two_ends_eV": {"r²SCAN": [0.85, 0.85]}, "top_over_the_lowest_form_eV": {"r²SCAN": 0.9}}, {"hop": 2, "between_forms": ["C", "A"], "atoms_that_move_A": [["Al", 2.83]], "Al_at_the_top": {"neighbours_A": {"Al": [2.54, 2.54, 2.94, 2.95], "Sc": [2.78, 2.78]}, "next_atom_beyond_those_A": 3.44, "Voronoi_volume_A3": 21.6, "Bader_charge_e": -0.72}, "top_over_its_two_ends_eV": {"r²SCAN": [1.03, 1.05]}, "top_over_the_lowest_form_eV": {"r²SCAN": 1.05}}, {"hop": 3, "between_forms": ["D", "C"], "atoms_that_move_A": [["Al", 2.83]], "Al_at_the_top": {"neighbours_A": {"Al": [2.54, 2.54, 2.94, 2.95], "Sc": [2.77, 2.77]}, "next_atom_beyond_those_A": 3.44, "Voronoi_volume_A3": 21.6, "Bader_charge_e": -0.73}, "top_over_its_two_ends_eV": {"r²SCAN": [1.04, 1.04]}, "top_over_the_lowest_form_eV": {"r²SCAN": 1.06}}, {"hop": 4, "between_forms": ["D", "F"], "atoms_that_move_A": [["Al", 2.84]], "Al_at_the_top": {"neighbours_A": {"Al": [2.53, 2.53, 2.87], "Sc": [2.8, 2.8], "Zn": [2.93]}, "next_atom_beyond_those_A": 3.49, "Voronoi_volume_A3": 21.6, "Bader_charge_e": -0.71}, "top_over_its_two_ends_eV": {"r²SCAN": [1.06, 1.03]}, "top_over_the_lowest_form_eV": {"r²SCAN": 1.07}}, {"hop": 5, "between_forms": ["E", "one that isn't listed"], "atoms_that_move_A": [["Al", 2.83]], "Al_at_the_top": {"neighbours_A": {"Al": [2.54, 2.54, 2.93, 2.94], "Sc": [2.77, 2.78]}, "next_atom_beyond_those_A": 3.45, "Voronoi_volume_A3": 21.6, "Bader_charge_e": -0.73}, "top_over_the_lowest_form_eV": {"r²SCAN": 1.08}}], "lowest_route_in_any_direction": {"hops_in_a_repeat": 16, "repeat_A": 4.09, "highest_hop": 5, "migration_barrier_eV": {"r²SCAN": 1.08, "PBEsol": 1.03, "RPBE": 0.93}}}], "at_the_boundary": [{"defect": "Zn in place of Al, with one Al vacancy", "searched": {"PET-MAD": {"starts": 292, "forms": 270, "paths": 380}, "r²SCAN": {"forms": 28, "paths": 22, "further_tops_looked_at": 15}}, "forms": [{"form": "A", "Zn": {"height_A": 0.41, "neighbours_A": {"Al": [2.64, 2.65, 2.71, 2.73, 2.75, 2.89], "Sc": [2.78, 2.79, 2.84]}, "next_atom_beyond_those_A": 3.7, "Voronoi_volume_A3": 18.0, "from_the_nearest_Al_site_A": 0.17, "Bader_charge_e": -1.13}, "emptiest_Al_site_before_it_was_emptied": {"height_A": 0.87, "neighbours_A": {"Sc": [2.82, 2.82, 3.1], "Al": [2.84, 2.84, 2.9, 2.9, 2.98, 2.98, 3.04, 3.04]}, "next_atom_beyond_those_A": 3.5, "Voronoi_volume_A3": 18.5}, "nearest_atom_to_that_site_now_A": 2.67, "Zn_to_that_A": 3.03, "over_the_lowest_form_eV": {"r²SCAN": 0.0}}, {"form": "B", "Zn": {"height_A": 0.44, "neighbours_A": {"Al": [2.6, 2.63, 2.65, 2.71, 2.83], "Sc": [2.73, 2.74, 2.81, 3.0]}, "next_atom_beyond_those_A": 3.7, "Voronoi_volume_A3": 17.2, "from_the_nearest_Al_site_A": 0.17, "Bader_charge_e": -1.46}, "emptiest_Al_site_before_it_was_emptied": {"height_A": 0.35, "neighbours_A": {"Al": [2.67, 2.78, 2.78, 2.82, 2.85, 2.9, 2.91], "Sc": [2.77, 2.79, 2.84]}, "next_atom_beyond_those_A": 3.46, "Voronoi_volume_A3": 17.1}, "nearest_atom_to_that_site_now_A": 2.58, "Zn_to_that_A": 3.07, "over_the_lowest_form_eV": {"r²SCAN": 0.09}}, {"form": "C", "Zn": {"height_A": 0.38, "neighbours_A": {"Al": [2.58, 2.67, 2.67, 2.76, 2.82, 2.86], "Sc": [2.74, 2.74, 2.84]}, "next_atom_beyond_those_A": 3.44, "Voronoi_volume_A3": 17.0, "from_the_nearest_Al_site_A": 0.13, "Bader_charge_e": -1.24}, "emptiest_Al_site_before_it_was_emptied": {"height_A": 0.42, "neighbours_A": {"Al": [2.72, 2.72, 2.73, 2.76, 2.91, 2.97], "Sc": [2.76, 2.79, 2.88, 2.93]}, "next_atom_beyond_those_A": 3.67, "Voronoi_volume_A3": 17.3}, "nearest_atom_to_that_site_now_A": 2.5, "Zn_to_that_A": 3.04, "over_the_lowest_form_eV": {"r²SCAN": 0.16}}, {"form": "D", "Zn": {"height_A": 1.9, "neighbours_A": {"Al": [2.62, 2.65, 2.8, 2.81, 2.83, 2.83, 2.84], "Sc": [2.8, 2.89, 2.9]}, "next_atom_beyond_those_A": 3.92, "Voronoi_volume_A3": 17.8, "from_the_nearest_Al_site_A": 0.08, "Bader_charge_e": -0.88}, "emptiest_Al_site_before_it_was_emptied": {"height_A": 2.32, "neighbours_A": {"Al": [2.73, 2.83, 2.84, 2.87, 2.93, 3.08, 3.17, 3.46, 3.5], "Sc": [2.83, 2.93, 3.09, 3.48]}, "next_atom_beyond_those_A": 3.93, "Voronoi_volume_A3": 18.9}, "nearest_atom_to_that_site_now_A": 2.62, "Zn_to_that_A": 2.91, "over_the_lowest_form_eV": {"r²SCAN": 0.51}}, {"form": "E", "Zn": {"height_A": 2.42, "neighbours_A": {"Al": [2.71, 2.8, 2.83, 2.88, 2.99, 3.05], "Sc": [2.83, 2.92, 3.0]}, "next_atom_beyond_those_A": 3.5, "Voronoi_volume_A3": 19.8, "from_the_nearest_Al_site_A": 0.1, "Bader_charge_e": -0.67}, "emptiest_Al_site_before_it_was_emptied": {"height_A": 1.91, "neighbours_A": {"Al": [2.67, 2.67, 2.82, 2.82, 2.83, 2.83, 2.92, 2.92], "Sc": [2.84, 2.9, 2.9]}, "next_atom_beyond_those_A": 3.89, "Voronoi_volume_A3": 16.6}, "nearest_atom_to_that_site_now_A": 2.57, "Zn_to_that_A": 2.86, "over_the_lowest_form_eV": {"r²SCAN": 0.58}}, {"form": "F", "Zn": {"height_A": 0.45, "neighbours_A": {"Al": [2.64, 2.68, 2.69, 2.9, 3.0], "Sc": [2.75, 2.79, 2.91, 2.95]}, "next_atom_beyond_those_A": 3.69, "Voronoi_volume_A3": 19.0, "from_the_nearest_Al_site_A": 0.07, "Bader_charge_e": -1.06}, "emptiest_Al_site_before_it_was_emptied": {"height_A": 1.83, "neighbours_A": {"Al": [2.72, 2.73, 2.77, 2.78, 2.89, 2.99, 3.03], "Sc": [2.92, 2.94, 2.94, 3.18]}, "next_atom_beyond_those_A": 3.95, "Voronoi_volume_A3": 17.8}, "nearest_atom_to_that_site_now_A": 2.63, "Zn_to_that_A": 2.66, "over_the_lowest_form_eV": {"r²SCAN": 0.65}}, {"form": "G", "Zn": {"height_A": 0.42, "neighbours_A": {"Al": [2.64, 2.65, 2.69, 2.93, 2.98], "Sc": [2.74, 2.76, 2.85, 2.93]}, "next_atom_beyond_those_A": 3.62, "Voronoi_volume_A3": 18.4, "from_the_nearest_Al_site_A": 0.06, "Bader_charge_e": -1.12}, "emptiest_Al_site_before_it_was_emptied": {"height_A": 0.89, "neighbours_A": {"Al": [2.73, 2.76, 2.79, 2.8, 2.86, 3.02, 3.12], "Sc": [2.88, 2.88, 2.95, 3.11]}, "next_atom_beyond_those_A": 3.93, "Voronoi_volume_A3": 17.9}, "nearest_atom_to_that_site_now_A": 2.62, "Zn_to_that_A": 2.78, "over_the_lowest_form_eV": {"r²SCAN": 0.73}}], "main_hops": [{"hop": 1, "between_forms": ["B", "C"], "atoms_that_move_A": [["Zn", 3.2]], "Zn_at_the_top": {"height_A": 0.62, "neighbours_A": {"Al": [2.45, 2.51, 2.61, 2.88, 2.93], "Sc": [2.65, 2.98]}, "next_atom_beyond_those_A": 3.24, "Voronoi_volume_A3": 19.3, "Bader_charge_e": -1.28}, "top_over_its_two_ends_eV": {"r²SCAN": [0.82, 0.74]}, "top_over_the_lowest_form_eV": {"r²SCAN": 0.91}}, {"hop": 2, "between_forms": ["one that isn't listed", "one that isn't listed"], "atoms_that_move_A": [["Al", 2.99]], "Al_at_the_top": {"height_A": 2.04, "neighbours_A": {"Al": [2.59, 2.62, 2.83], "Sc": [2.77, 2.99, 3.03]}, "next_atom_beyond_those_A": 3.44, "Voronoi_volume_A3": 23.1, "Bader_charge_e": -0.27}, "top_over_the_lowest_form_eV": {"r²SCAN": 1.11}}, {"hop": 3, "between_forms": ["one that isn't listed", "one that isn't listed"], "atoms_that_move_A": [["Al", 2.71]], "Al_at_the_top": {"height_A": 2.43, "neighbours_A": {"Al": [2.6, 2.67, 2.9, 3.03, 3.11], "Sc": [2.85, 3.01]}, "next_atom_beyond_those_A": 3.37, "Voronoi_volume_A3": 22.4}, "top_over_the_lowest_form_eV": {"r²SCAN": 1.15}}, {"hop": 4, "between_forms": ["D", "E"], "atoms_that_move_A": [["Zn", 2.94]], "Zn_at_the_top": {"height_A": 2.29, "neighbours_A": {"Al": [2.5, 2.65, 2.89, 3.01, 3.15], "Sc": [2.75]}, "next_atom_beyond_those_A": 3.39, "Voronoi_volume_A3": 22.4, "Bader_charge_e": -0.56}, "top_over_its_two_ends_eV": {"r²SCAN": [0.66, 0.59]}, "top_over_the_lowest_form_eV": {"r²SCAN": 1.17}}, {"hop": 5, "between_forms": ["F", "G"], "atoms_that_move_A": [["Al", 2.53]], "Al_at_the_top": {"height_A": 0.47, "neighbours_A": {"Zn": [2.46], "Sc": [2.87, 2.91], "Al": [3.06, 3.12, 3.13]}, "next_atom_beyond_those_A": 3.36, "Voronoi_volume_A3": 22.8, "Bader_charge_e": 0.09}, "top_over_its_two_ends_eV": {"r²SCAN": [0.54, 0.47]}, "top_over_the_lowest_form_eV": {"r²SCAN": 1.19}}], "lowest_route_along_[1-10]": {"hops_in_a_repeat": 30, "repeat_A": {"[1-10]": 11.56, "[11-1]": 0.0}, "highest_hop": 5, "migration_barrier_eV": {"r²SCAN": 1.19, "PBEsol": 0.97, "RPBE": 0.96}}, "lowest_route_along_[11-1]": {"hops_in_a_repeat": 16, "repeat_A": {"[1-10]": 0.0, "[11-1]": 7.08}, "highest_hop": 4, "migration_barrier_eV": {"r²SCAN": 1.17, "PBEsol": 0.99, "RPBE": 0.85}}}], "result": {"in the perfect crystal": {"migration_barrier_eV": {"r²SCAN": 1.08, "PBEsol": 1.03, "RPBE": 0.93}}, "along [1-10]": {"migration_barrier_eV": {"r²SCAN": 1.19, "PBEsol": 0.97, "RPBE": 0.96}}, "along [11-1]": {"migration_barrier_eV": {"r²SCAN": 1.17, "PBEsol": 0.99, "RPBE": 0.85}}, "segregation_energy_eV_negative_if_bound": {"r²SCAN": -0.44, "PBEsol": -0.25, "RPBE": -0.22}, "easiest_top_over_the_lowest_state_in_the_perfect_crystal_eV": {"r²SCAN": 0.73, "PBEsol": 0.72, "RPBE": 0.62}, "easiest_direction_less_the_perfect_crystal_eV": {"r²SCAN": 0.09, "PBEsol": -0.06, "RPBE": -0.08}, "agreement": "The methods disagree on the sign. In PBEsol and RPBE the migration barrier is lower along the boundary. In r²SCAN the migration barrier is higher along the boundary. They span 0.17 eV, or 189% of the largest.", "with_the_segregation_energy_counted": {"about": "That difference plus the segregation energy is the change in the activation energy of the flux that this defect carries, while it's dilute and in equilibrium with the perfect crystal. A strongly bound one soon fills its sites, and then gains less. Another defect may carry more.", "easiest_direction_less_the_perfect_crystal_eV": {"r²SCAN": -0.35, "PBEsol": -0.31, "RPBE": -0.31}, "agreement": "The methods agree on the sign. In r²SCAN, PBEsol and RPBE that flux has a lower activation energy along the boundary. They span 0.04 eV, or 11% of the largest."}, "log10_rates": {"about": "The common logarithm of (kT/h) exp(−E/kT), per second, with that migration barrier as E. The prefactor is assumed, and entropies and correlation are left out, so it may be off by a few powers of ten. It's for a defect that is already there.", "at_100_C": {"easiest direction": {"r²SCAN": -2.9, "PBEsol": -0.2, "RPBE": 1.4, "spread": 4.3}, "perfect crystal": {"r²SCAN": -1.7, "PBEsol": -1.0, "RPBE": 0.3, "spread": 2.0}}, "at_400_C": {"easiest direction": {"r²SCAN": 4.4, "PBEsol": 5.9, "RPBE": 6.8, "spread": 2.4}, "perfect crystal": {"r²SCAN": 5.1, "PBEsol": 5.4, "RPBE": 6.2, "spread": 1.1}}}}, "structures": {"of": "Zn in place of Al, with one Al vacancy, at the boundary, relaxed in r²SCAN", "cell_A": [[11.5587, 7.0782, 0.0], [-11.5587, 7.0782, 0.0], [0.0, 0.0, 25.6101]], "boundary_at_z_A": 12.81, "symbols": "Sc Sc Sc Sc Sc Sc Sc Sc Sc Sc Al Al Al Al Al Al Al Al Al Al Al Al Al Al Al Al Al Al Al Al Al Al Al Al Al Al Al Al Al Al Sc Sc Sc Sc Sc Sc Sc Sc Sc Sc Sc Sc Sc Sc Sc Sc Sc Sc Sc Sc Sc Sc Sc Sc Sc Sc Sc Sc Sc Sc Sc Sc Sc Sc Sc Sc Sc Sc Sc Sc Sc Sc Sc Sc Sc Sc Sc Sc Sc Sc Al Al Al Al Al Al Al Al Al Al Al Al Al Al Al Al Al Al Al Al Al Al Al Al Al Al Al Al Al Al Al Al Al Al Al Al Al Al Al Al Al Al Al Al Al Al Al Al Al Al Al Al Al Al Al Al Al Al Al Al Al Al Al Al Al Al Al Al Al Al Al Al Al Al Al Al Al Al Al Al Al Al Al Al Al Al Al Al Al Al Al Al Al Al Al Al Al Al Al Al Al Al Al Al Al Al Al Al Al Al Al Al Al Al Al Al Al Al Al Al Al Al Al Al Al Al Al Al Al Al Al Al Al Al Al Al Al Al Al Al Al Al Al Al Al Al Al Al Zn", "lowest_form_A": [[0.0, 2.24, 0.12], [2.96, 2.21, 0.86], [8.6, 2.21, 0.86], [2.88, 4.8, 23.65], [8.68, 4.8, 23.65], [0.0, 9.32, 0.12], [2.96, 9.29, 0.86], [8.6, 9.29, 0.86], [2.88, 11.88, 23.65], [8.68, 11.88, 23.65], [4.39, 4.61, 0.35], [7.17, 4.61, 0.35], [1.48, 4.7, 0.42], [10.07, 4.7, 0.42], [5.78, 2.12, 0.87], [1.39, 7.02, 1.83], [10.17, 7.02, 1.83], [7.18, 6.94, 1.86], [4.37, 6.94, 1.86], [5.78, 4.84, 23.7], [0.0, 4.73, 23.75], [10.0, 0.05, 24.72], [7.21, 0.09, 24.72], [4.35, 0.09, 24.72], [1.56, 0.05, 24.72], [4.39, 11.69, 0.35], [7.17, 11.69, 0.35], [1.48, 11.78, 0.42], [10.07, 11.78, 0.42], [5.78, 9.2, 0.87], [1.39, 14.1, 1.83], [10.17, 14.1, 1.83], [7.18, 14.02, 1.86], [4.37, 14.02, 1.86], [5.78, 11.91, 23.7], [0.0, 11.81, 23.75], [10.0, 7.13, 24.72], [7.21, 7.17, 24.72], [4.35, 7.17, 24.72], [1.56, 7.13, 24.72], [5.78, 4.57, 2.78], [0.0, 4.62, 2.78], [8.68, 6.97, 4.35], [2.88, 6.97, 4.36], [0.0, 2.26, 5.98], [5.78, 2.25, 6.01], [2.89, 4.62, 7.75], [8.67, 4.63, 7.74], [5.78, 6.97, 9.32], [-0.0, 6.99, 9.4], [8.67, 2.31, 10.88], [2.91, 2.3, 10.88], [0.03, 4.82, 12.92], [8.44, 4.82, 13.58], [3.07, 4.84, 13.62], [5.78, 2.46, 15.62], [0.01, 2.45, 15.58], [2.88, 0.1, 17.16], [8.68, 0.1, 17.15], [0.0, 4.81, 18.77], [5.78, 4.83, 18.81], [8.67, 2.46, 20.57], [2.89, 2.46, 20.57], [5.78, 0.12, 22.14], [-0.0, 0.09, 22.21], [5.78, 11.65, 2.78], [0.0, 11.7, 2.78], [8.68, 14.05, 4.36], [2.89, 14.05, 4.36], [0.0, 9.34, 5.98], [5.78, 9.33, 6.0], [2.9, 11.7, 7.77], [8.67, 11.7, 7.77], [5.78, 14.06, 9.37], [0.01, 14.07, 9.4], [8.68, 9.36, 10.84], [2.88, 9.36, 10.85], [-0.04, 11.9, 12.92], [8.62, 11.94, 13.66], [2.94, 11.94, 13.66], [5.78, 9.58, 15.58], [-0.01, 9.52, 15.59], [2.89, 7.18, 17.16], [8.66, 7.18, 17.16], [-0.0, 11.88, 18.77], [5.78, 11.91, 18.81], [8.66, 9.54, 20.56], [2.89, 9.54, 20.57], [5.78, 7.2, 22.14], [0.0, 7.17, 22.21], [8.66, 4.57, 2.74], [2.9, 4.58, 2.74], [1.42, 2.22, 3.41], [10.14, 2.22, 3.41], [7.22, 2.2, 3.47], [4.34, 2.2, 3.47], [0.0, 6.99, 4.35], [5.78, 6.97, 4.35], [1.45, 4.63, 5.22], [10.12, 4.63, 5.22], [7.23, 4.62, 5.22], [4.34, 4.62, 5.22], [8.68, 2.26, 5.99], [2.89, 2.26, 6.0], [4.33, 6.97, 6.85], [7.23, 6.97, 6.85], [10.13, 6.98, 6.86], [1.44, 6.98, 6.86], [0.0, 4.63, 7.75], [5.78, 4.61, 7.75], [7.23, 2.25, 8.49], [4.34, 2.25, 8.49], [10.12, 2.26, 8.49], [1.44, 2.26, 8.49], [8.66, 6.97, 9.37], [2.9, 6.97, 9.37], [1.5, 4.7, 10.35], [10.07, 4.7, 10.34], [7.22, 4.69, 10.39], [4.36, 4.69, 10.41], [5.81, 2.35, 10.96], [0.02, 2.35, 10.95], [1.55, 7.04, 11.9], [4.33, 7.02, 11.91], [7.22, 7.02, 11.9], [10.0, 7.04, 11.9], [4.42, 2.35, 13.21], [10.07, 2.36, 13.23], [1.5, 2.37, 13.23], [10.2, 0.03, 14.62], [1.36, 0.03, 14.63], [4.37, 0.09, 14.69], [7.18, 0.1, 14.68], [2.92, 2.51, 15.56], [8.62, 2.51, 15.53], [10.11, 4.84, 16.18], [1.44, 4.85, 16.19], [4.36, 4.86, 16.28], [7.21, 4.85, 16.28], [-0.01, 0.08, 17.14], [5.78, 0.09, 17.18], [10.11, 2.44, 18.02], [1.44, 2.44, 18.03], [4.33, 2.45, 18.05], [7.23, 2.45, 18.05], [2.88, 4.81, 18.78], [8.67, 4.81, 18.78], [7.23, 0.11, 19.67], [4.32, 0.11, 19.67], [1.44, 0.1, 19.67], [10.12, 0.1, 19.67], [-0.0, 2.45, 20.55], [5.78, 2.48, 20.56], [4.33, 4.85, 21.28], [7.23, 4.85, 21.28], [1.43, 4.83, 21.28], [10.13, 4.83, 21.28], [2.9, 0.12, 22.19], [8.66, 0.12, 22.19], [10.06, 2.38, 23.18], [1.49, 2.38, 23.18], [4.36, 2.41, 23.29], [7.2, 2.42, 23.29], [8.66, 11.66, 2.75], [2.9, 11.66, 2.74], [1.42, 9.3, 3.41], [10.14, 9.3, 3.41], [7.22, 9.28, 3.47], [4.34, 9.28, 3.47], [0.0, 14.07, 4.35], [5.78, 14.05, 4.36], [1.45, 11.71, 5.22], [10.12, 11.71, 5.22], [7.23, 11.7, 5.23], [4.34, 11.7, 5.24], [8.68, 9.34, 5.98], [2.88, 9.34, 5.99], [4.33, 14.04, 6.88], [7.23, 14.04, 6.88], [10.12, 14.06, 6.87], [1.45, 14.06, 6.87], [0.01, 11.71, 7.74], [5.78, 11.69, 7.76], [7.23, 9.32, 8.47], [4.33, 9.32, 8.47], [10.14, 9.34, 8.48], [1.43, 9.34, 8.48], [8.66, 14.05, 9.4], [2.91, 14.05, 9.4], [1.49, 11.78, 10.38], [10.07, 11.78, 10.38], [7.21, 11.76, 10.5], [4.36, 11.75, 10.48], [5.78, 9.32, 10.89], [-0.01, 9.43, 10.95], [1.55, 14.11, 11.92], [4.34, 14.06, 11.93], [7.21, 14.08, 11.93], [10.01, 14.11, 11.92], [7.17, 9.56, 13.16], [4.39, 9.56, 13.16], [10.08, 9.44, 13.22], [1.47, 9.45, 13.22], [5.78, 12.03, 13.67], [10.14, 7.1, 14.61], [1.41, 7.11, 14.62], [4.39, 7.2, 14.63], [7.17, 7.19, 14.63], [2.9, 9.55, 15.54], [8.66, 9.55, 15.53], [10.15, 11.92, 16.2], [1.4, 11.92, 16.2], [4.33, 11.93, 16.28], [7.23, 11.94, 16.28], [0.01, 7.16, 17.15], [5.78, 7.18, 17.15], [10.11, 9.52, 18.02], [1.44, 9.52, 18.02], [4.33, 9.53, 18.03], [7.22, 9.53, 18.03], [2.88, 11.89, 18.79], [8.68, 11.89, 18.79], [7.23, 7.2, 19.66], [4.33, 7.2, 19.67], [1.44, 7.18, 19.67], [10.12, 7.18, 19.67], [-0.0, 9.53, 20.55], [5.78, 9.56, 20.56], [4.33, 11.93, 21.28], [7.23, 11.93, 21.28], [1.43, 11.91, 21.28], [10.13, 11.91, 21.28], [2.9, 7.2, 22.19], [8.65, 7.2, 22.19], [10.06, 9.46, 23.18], [1.49, 9.46, 23.18], [4.36, 9.49, 23.29], [7.2, 9.49, 23.29], [7.18, 2.31, 13.22]], "top_of_the_easiest_route_A": [[0.0, 2.24, 0.12], [2.96, 2.21, 0.86], [8.6, 2.21, 0.86], [2.88, 4.8, 23.65], [8.68, 4.8, 23.65], [0.0, 9.32, 0.12], [2.96, 9.29, 0.86], [8.6, 9.29, 0.86], [2.88, 11.88, 23.65], [8.68, 11.88, 23.65], [4.39, 4.61, 0.35], [7.17, 4.61, 0.35], [1.48, 4.7, 0.42], [10.07, 4.7, 0.42], [5.78, 2.12, 0.87], [1.39, 7.02, 1.83], [10.17, 7.02, 1.83], [7.18, 6.94, 1.86], [4.37, 6.94, 1.86], [5.78, 4.84, 23.7], [0.0, 4.73, 23.75], [10.0, 0.05, 24.72], [7.21, 0.09, 24.72], [4.35, 0.09, 24.72], [1.56, 0.05, 24.72], [4.39, 11.69, 0.35], [7.17, 11.69, 0.35], [1.48, 11.78, 0.42], [10.07, 11.78, 0.42], [5.78, 9.2, 0.87], [1.39, 14.1, 1.83], [10.17, 14.1, 1.83], [7.18, 14.02, 1.86], [4.37, 14.02, 1.86], [5.78, 11.91, 23.7], [0.0, 11.81, 23.75], [10.0, 7.13, 24.72], [7.21, 7.17, 24.72], [4.35, 7.17, 24.72], [1.56, 7.13, 24.72], [5.78, 4.56, 2.78], [-0.0, 4.62, 2.78], [8.68, 6.96, 4.36], [2.88, 6.96, 4.36], [-0.0, 2.25, 5.98], [5.78, 2.23, 5.98], [2.88, 4.61, 7.77], [8.67, 4.59, 7.75], [5.77, 6.89, 9.37], [-0.02, 7.0, 9.41], [8.74, 2.31, 10.84], [2.86, 2.28, 10.84], [0.0, 4.82, 12.94], [8.6, 4.84, 13.72], [2.96, 4.86, 13.66], [5.78, 2.53, 15.54], [-0.01, 2.46, 15.58], [2.88, 0.11, 17.16], [8.67, 0.12, 17.15], [0.0, 4.82, 18.78], [5.78, 4.84, 18.8], [8.66, 2.47, 20.57], [2.89, 2.47, 20.56], [5.78, 0.13, 22.14], [0.0, 0.1, 22.21], [5.78, 11.64, 2.78], [0.0, 11.69, 2.78], [8.67, 14.04, 4.36], [2.89, 14.04, 4.36], [0.01, 9.33, 5.97], [5.78, 9.3, 6.01], [2.91, 11.69, 7.77], [8.66, 11.68, 7.78], [5.78, 14.09, 9.4], [0.03, 14.08, 9.4], [8.67, 9.31, 10.85], [2.9, 9.36, 10.85], [-0.02, 11.89, 12.9], [8.6, 11.94, 13.66], [2.95, 11.95, 13.66], [5.78, 9.61, 15.58], [0.0, 9.54, 15.58], [2.88, 7.19, 17.16], [8.67, 7.19, 17.16], [-0.0, 11.9, 18.78], [5.78, 11.92, 18.8], [8.66, 9.55, 20.57], [2.89, 9.55, 20.57], [5.78, 7.21, 22.14], [0.0, 7.18, 22.21], [8.66, 4.57, 2.74], [2.9, 4.57, 2.74], [1.42, 2.22, 3.41], [10.14, 2.22, 3.41], [7.22, 2.2, 3.47], [4.33, 2.2, 3.47], [0.0, 6.98, 4.35], [5.78, 6.95, 4.36], [1.44, 4.62, 5.22], [10.12, 4.62, 5.22], [7.23, 4.61, 5.22], [4.33, 4.61, 5.22], [8.68, 2.25, 5.99], [2.88, 2.25, 6.0], [4.33, 6.94, 6.87], [7.23, 6.93, 6.89], [10.12, 6.96, 6.87], [1.44, 6.97, 6.87], [-0.01, 4.62, 7.75], [5.78, 4.57, 7.72], [7.25, 2.2, 8.46], [4.34, 2.24, 8.48], [10.14, 2.26, 8.47], [1.43, 2.25, 8.47], [8.67, 6.9, 9.4], [2.89, 6.97, 9.38], [1.42, 4.68, 10.34], [10.14, 4.71, 10.3], [4.12, 4.77, 10.61], [-0.02, 2.35, 10.95], [1.56, 7.02, 11.9], [4.37, 7.03, 11.95], [7.21, 6.88, 11.91], [9.99, 7.0, 11.91], [7.12, 2.46, 13.05], [4.41, 2.47, 13.08], [10.08, 2.36, 13.22], [1.47, 2.37, 13.22], [5.78, 4.96, 13.65], [10.17, 0.05, 14.63], [1.38, 0.05, 14.63], [4.37, 0.14, 14.67], [7.19, 0.15, 14.65], [2.9, 2.5, 15.52], [8.65, 2.5, 15.53], [10.13, 4.85, 16.23], [1.42, 4.85, 16.21], [4.33, 4.88, 16.28], [7.22, 4.87, 16.28], [-0.0, 0.09, 17.16], [5.78, 0.13, 17.15], [10.11, 2.46, 18.02], [1.44, 2.46, 18.02], [4.33, 2.47, 18.02], [7.22, 2.47, 18.02], [2.88, 4.83, 18.79], [8.67, 4.82, 18.8], [7.23, 0.13, 19.66], [4.33, 0.13, 19.66], [1.44, 0.11, 19.67], [10.12, 0.12, 19.67], [-0.0, 2.46, 20.55], [5.78, 2.49, 20.55], [4.33, 4.86, 21.28], [7.23, 4.86, 21.28], [1.43, 4.84, 21.28], [10.13, 4.84, 21.28], [2.9, 0.13, 22.19], [8.66, 0.13, 22.19], [10.06, 2.38, 23.18], [1.49, 2.38, 23.18], [4.36, 2.42, 23.29], [7.2, 2.42, 23.29], [8.66, 11.65, 2.75], [2.9, 11.65, 2.75], [1.43, 9.3, 3.41], [10.13, 9.3, 3.41], [7.22, 9.28, 3.48], [4.34, 9.28, 3.48], [0.0, 14.06, 4.35], [5.78, 14.03, 4.36], [1.45, 11.7, 5.22], [10.11, 11.7, 5.23], [7.22, 11.69, 5.24], [4.34, 11.69, 5.24], [8.68, 9.33, 6.0], [2.89, 9.33, 5.99], [4.34, 14.04, 6.88], [7.22, 14.03, 6.88], [10.11, 14.04, 6.87], [1.45, 14.04, 6.86], [0.02, 11.7, 7.74], [5.78, 11.68, 7.79], [7.22, 9.28, 8.48], [4.34, 9.28, 8.48], [10.12, 9.31, 8.48], [1.44, 9.33, 8.48], [8.64, 14.05, 9.41], [2.92, 14.04, 9.4], [1.5, 11.78, 10.36], [10.04, 11.77, 10.4], [7.2, 11.75, 10.51], [4.37, 11.76, 10.5], [5.78, 9.31, 10.89], [0.03, 9.43, 10.95], [1.56, 14.1, 11.92], [4.36, 14.11, 11.94], [7.22, 14.08, 11.94], [10.01, 14.1, 11.92], [7.16, 9.51, 13.16], [4.4, 9.56, 13.16], [10.07, 9.43, 13.22], [1.49, 9.45, 13.22], [5.78, 12.06, 13.64], [10.17, 7.12, 14.63], [1.39, 7.13, 14.63], [4.38, 7.22, 14.68], [7.19, 7.21, 14.67], [2.9, 9.59, 15.55], [8.65, 9.59, 15.55], [10.14, 11.94, 16.21], [1.42, 11.94, 16.22], [4.34, 11.96, 16.27], [7.22, 11.96, 16.27], [0.0, 7.17, 17.15], [5.78, 7.2, 17.16], [10.11, 9.54, 18.03], [1.44, 9.54, 18.03], [4.33, 9.55, 18.03], [7.22, 9.55, 18.04], [2.88, 11.91, 18.79], [8.68, 11.91, 18.79], [7.23, 7.21, 19.67], [4.33, 7.21, 19.66], [1.44, 7.19, 19.67], [10.12, 7.19, 19.67], [-0.0, 9.54, 20.55], [5.78, 9.57, 20.56], [4.33, 11.94, 21.28], [7.23, 11.94, 21.28], [1.43, 11.91, 21.28], [10.13, 11.92, 21.28], [2.9, 7.2, 22.19], [8.66, 7.2, 22.19], [10.06, 9.46, 23.18], [1.49, 9.46, 23.18], [4.36, 9.49, 23.29], [7.2, 9.5, 23.29], [6.33, 3.6, 10.52]]}, "run_times": ["search for forms and paths on the learned potential PET-MAD (239 atoms): 4,301 s on 16 vCPUs (AMD EPYC).", "r²SCAN relaxations of forms, paths and saddles in the DFT code, 17 runs (239 atoms): 28 to 117 s each on one H100.", "force constants on the learned potential PET-MAD, from which DFT's optimiser starts, 15 runs (239 atoms): 75 to 484 s each on 8 vCPUs (AMD EPYC, Intel Xeon).", "search for forms and paths on the learned potential PET-MAD, 11 runs (107 to 239 atoms): 2 to 444 s each on 8 vCPUs (AMD EPYC, Intel Xeon).", "r²SCAN single point, with a search for lower electronic states, in the DFT code, 12 runs (239 atoms): 49 to 77 s each on one H100.", "PBEsol stresses of the perfect crystal, for its lattice, in the DFT code (4 atoms): 5 s on 16 vCPUs (AMD EPYC).", "PBEsol single point, with a search for lower electronic states, in the DFT code, 4 runs (239 atoms): 23 to 27 s each on one H100.", "RPBE stresses of the perfect crystal, for its lattice, in the DFT code (4 atoms): 5 s on 16 vCPUs (AMD EPYC).", "RPBE single point, with a search for lower electronic states, in the DFT code, 4 runs (239 atoms): 27 to 32 s each on one H100.", "r²SCAN single point, with a search for lower electronic states, in the DFT code (240 atoms): 1,085 s on 16 vCPUs (AMD EPYC).", "PBEsol single point, with a search for lower electronic states, in the DFT code (240 atoms): 476 s on 16 vCPUs (AMD EPYC).", "RPBE single point, with a search for lower electronic states, in the DFT code (240 atoms): 555 s on 16 vCPUs (AMD EPYC).", "r²SCAN relaxations of forms, paths and saddles in the DFT code, 15 runs (107 atoms): 155 to 383 s each on 8 vCPUs (AMD EPYC 9755).", "r²SCAN single point, with a search for lower electronic states, in the DFT code, 12 runs (107 to 108 atoms): 246 to 373 s each on 8 vCPUs (AMD EPYC 9755, Intel Xeon).", "PBEsol single point, with a search for lower electronic states, in the DFT code, 5 runs (107 to 108 atoms): 85 to 96 s each on 8 vCPUs (AMD EPYC, AMD EPYC 9755).", "RPBE single point, with a search for lower electronic states, in the DFT code, 5 runs (107 to 108 atoms): 90 to 120 s each on 8 vCPUs (AMD EPYC, AMD EPYC 9755)."]}